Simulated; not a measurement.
{"reaction": "VOCl3 + SiCl3 → VOCl2 + SiCl4", "what": "Abstraction in the gas: SiCl3 takes Cl from V.", "about": "One reaction of two uncharged molecules in the gas. The first is a precursor for atomic layer or chemical vapour deposition, a fragment of one or the product of its earlier exchanges, and the other a co-reactant, etchant, by-product or radical that it may meet. Such reactions run where doses overlap, and are only analogues of those on a surface. The reaction was listed by rule, so the same pair may react faster in another way, and its molecules may never have been made. Each is taken as a monomer, though some, such as BH3 and many of Al's, dimerise. Formulas show which atoms are joined, and no multiple bonds.", "method": {"program": "PySCF 2.15.1, in Gaussian basis sets with density fitting. Elements beyond Kr have scalar-relativistic core potentials, and lighter ones no relativity.", "search": "The learned potential OrbMol-v2 searched each molecule's shapes, conformers and spins. It sought the path from random guesses with the bonds half made, and by drawing the free molecules together, and followed each saddle down on both sides. Isomers of one complex are taken to interconvert freely.", "structures": "The lowest few forms of each molecule and the lowest path's saddles were relaxed in ωB97X-D3(BJ), in def2-TZVP with def2-SVP on C and H. So were that path's intermediates, and the reactants' complex and the deepest one where the potential binds them by over 34 kJ/mol, in one whole spin. That functional also gave the harmonic vibrations (by finite differences), the dipoles, the Mayer bond orders and the Hirshfeld charges, whose free atoms are spherical, spin-restricted Hartree–Fock ones.", "energies": "Single points on those structures in def2-TZVPD, with no counterpoise correction. ωB97M-V is the main method, and each molecule has the spin that is lowest in it. Open shells are unrestricted, and so is a singlet saddle, pair's complex or molecule with a partly filled d shell, where ωB97X-D3(BJ) finds that lower. Those states were tested for stability only in that functional, from which the others start. The d⁰ molecules of Cr, Ru and Os were tested too, unless a doubt says otherwise, but are taken as open shells only where all four functionals prefer that by 8 kJ/mol or more, since exact exchange favours it. Other singlet molecules are restricted and untested. r²SCAN has no exact exchange, and usually puts barriers too low. Spin–orbit coupling is left out, but for the levels of free O, OH and halogen atoms, which are from separate first-order PBE0 runs in our DFT code.", "CCSD(T)": "On restricted Hartree–Fock orbitals with a frozen core, in def2-TZVPP, plus MP2's change on going to def2-QZVPP. It isn't extrapolated to a complete basis. Transition metals' outer s and p shells, and the d shells of Ga to Br and In to I, are correlated in these valence bases with no counterpoise correction, which overbinds their saddles and complexes (by up to 26 kJ/mol, or 39%, in a few tests in MP2).", "thermal_terms": "Ideal gases at 1 bar, of rigid rotors with unscaled harmonic vibrations, each in one conformer. The entropy of modes under about 100 cm⁻¹ is damped by Grimme's formula. All the methods share these terms.", "rates": "Transition-state theory from the free reactants over each saddle, with Eckart's tunnelling. That is in series with their meeting, as hard spheres 5 Å across, and with the products' parting, by detailed balance with such a meeting (or for a single product, with its falling apart at kT/h). They're forward rates, in the limit of high pressure, with any complex in a steady state. An error of 10 kJ/mol changes one eightfold at 300 °C. The shared entropies' error can be tenfold too, and isn't in the spread."}, "known_errors": ["Against measurements on small molecules, ωB97M-V missed three of our five marks. Its reaction enthalpies are off by 7 kJ/mol on average (8%) in 27 cases with no transition metal, which passed, and by 20 (24%) in 14 with one, which missed. Its 16 rates of abstraction are off threefold on average, which passed. Its 12 other rates are off twentyfold, and their changes between like cases by 106%, which missed. The worst are its only two of transition metals: Ti(NMe2)4 with NH3 is ten million times too slow, for no known reason, and Fe(CO)4 with H2, which changes spin, 20,000 times too fast. Its 20 activation energies are off by 7 kJ/mol (42%), which missed. In that order CCSD(T), which lacks that Ti case, is off by 6%, 16%, elevenfold, eightfold and 21%. Four more cases have no calculated rate. Nearly all the rates are of silanes and germanes, and none is of Mo, W, Ru, Rh or Ir, nor of an exchange between centres, a silylation, an addition to an oxo or a transfer of O.", "In 47 random cases with a rate, most of them small, a separate search from other random starts gave one over ten times higher in 1 (2%), by 300,000 times, and over ten times lower in 2.", "DFT refines only the potential's lowest saddle for a stage, unless that fails. "], "molecules": {"VOCl3": {"spin": "singlet", "reacting_bonds": ["V–Cl 2.12 Å, order 1.12"], "charges_e": ["V +0.45"], "dipole_D": 0.34, "symmetry_number": 3}, "SiCl3": {"spin": "doublet", "dipole_D": 0.59, "symmetry_number": 3}, "VOCl2": {"spin": "doublet", "charges_e": ["V +0.57"], "dipole_D": 0.05, "symmetry_number": 2}, "SiCl4": {"spin": "singlet", "reacting_bonds": ["Si–Cl 2.02 Å, order 1.25"], "charges_e": ["Si +0.34"], "dipole_D": 0.01, "symmetry_number": 12}}, "reaction_enthalpy_at_298_K_kJ_mol": {"ωB97M-V": -176.2, "PW6B95-D3(BJ)": -147.0, "PBE0-D3(BJ)": -138.0, "r²SCAN-D4": -90.6, "CCSD(T)": -141.7, "range": "85.6 kJ/mol, 62% of their mean size", "signs": "agree"}, "of_which_zero_point_kJ_mol": -0.6, "reaction_entropy_at_298_K_J_mol_K": -3.4, "ωB97M-V_reaction_free_energy_at_1_bar_kJ_mol": {"100 °C": -174.6, "200 °C": -173.8, "300 °C": -173.0, "400 °C": -172.1}, "paths": [{"whole_spin": "doublet", "tries": 80, "path": "The lowest found. A lower one may exist.", "stages": [{"no_barrier": "On the potential the free reactants can fall together into the products' complex with no barrier. ωB97X-D3(BJ) single points at 20 places on that approach, from +6 to -237 kJ/mol over those molecules in their lowest spins, show none over 4 kJ/mol, though one between two of them wouldn't show, and that functional and basis tend to bind more than ωB97M-V does."}], "lowest_complexes_found": [{"what": "the products' complex", "enthalpy_over_the_free_reactants_at_298_K_kJ_mol": {"ωB97M-V": -225.8, "PW6B95-D3(BJ)": -196.2, "PBE0-D3(BJ)": -186.3, "r²SCAN-D4": -133.7, "range": "92.1 kJ/mol, 50% of their mean size", "signs": "agree"}, "entropy_at_298_K_J_mol_K": -156.4, "parting": ["V–Cl 3.72 Å, order 0.00"], "forming": ["Si–Cl 1.99 Å, order 1.33"], "other_bonds_between_the_two": ["V–Cl 2.45 Å, order 0.42"], "charge_on_the_first_reactants_atoms_e": -0.33, "spin_on_them": 0.98}]}], "rates": {"no_saddle": "The methods enter only by the reaction's free energy, so their agreement says nothing of the rate's error.", "°C": [100, 200, 300, 400], "log10_rate_constant_cm3_per_molecule_and_s": {"hard spheres": [-9.6, -9.5, -9.5, -9.5]}, "ωB97M-V_log10_chance_per_collision": [0.0, 0.0, 0.0, 0.0], "ωB97M-V_limited_at_300_°C_by": "the reactants' meeting, so this is only a ceiling, and the need to line up can make the real rate far lower"}, "run_times": ["search over shapes, conformers and spins, with the learned potential OrbMol-v2, 4 runs (4 to 5 atoms): 10 to 15 s each on 4 vCPUs (AMD EPYC, Intel Xeon).", "ωB97X-D3(BJ) relaxations and vibrations, and single points in four functionals, in PySCF, 2 runs (5 atoms): 105 to 162 s each on 8 vCPUs (AMD EPYC).", "ωB97X-D3(BJ) relaxations and vibrations, and single points in four functionals, in PySCF (4 atoms): 217 s on 4 vCPUs (AMD EPYC).", "ωB97X-D3(BJ) relaxations and vibrations, and single points in four functionals, in PySCF (4 atoms): 364 s on 16 vCPUs (Intel Xeon).", "search for a reaction's path, with the learned potential OrbMol-v2 (9 atoms): 119 s on 16 vCPUs (AMD EPYC).", "ωB97X-D3(BJ) single points along a path, in PySCF (9 atoms): 1,644 s on 16 vCPUs (AMD EPYC).", "ωB97X-D3(BJ) relaxation of a complex, its vibrations, and single points in four functionals, in PySCF (9 atoms): 2,291 s on 16 vCPUs (AMD EPYC).", "CCSD(T) in a triple-zeta basis, and MP2 in that and a quadruple-zeta one, in PySCF, 4 runs (4 to 5 atoms): 164 to 532 s each on 8 vCPUs (AMD EPYC, Intel Xeon)."]}